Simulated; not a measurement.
{"step": "Ru(OH)* → Ru* + OH*", "face": "Ru(0001)", "method": "r²SCAN+rVV10 single points in two plane-wave PAW programs, our DFT code and VASP 6.6.1 (at 600 eV, mostly on its GW or hard potentials, with real-space projectors and from a rough start in RPBE), on a saddle and the minima on its two sides, as rev-vdW-DF2 made them from a learned potential's path. They share the slab of 64 atoms, the k-mesh and the smearing. Both values are without spin, so that they can be compared. rev-vdW-DF2 found no moment at the saddle, though r²SCAN may have a lower, magnetic state. The minima needn't be the lowest states of the reactants and products, and a star marks what is adsorbed. This tests the programs, and says nothing of the functional's own error.", "bonded": {"before": "Ru to 3 Ru; O to 1 Ru", "top": "Ru to 3 Ru; O to 1 Ru", "after": "Ru to 3 Ru; O to 2 Ru"}, "top_above_the_minimum_before_it_eV": {"our DFT code": 0.182, "VASP": 0.183, "difference": "0.001 eV, 0.5% of their mean size"}, "top_above_the_minimum_after_it_eV": {"our DFT code": 0.372, "VASP": 0.371, "difference": "0.001 eV, 0.3% of their mean size"}, "run_times": ["r²SCAN+rVV10 single point on a slab in our DFT code, with a search for lower electronic states, 3 runs (67 atoms): 109 to 120 s each on 16 vCPUs (AMD EPYC)."]}